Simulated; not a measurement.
{"series": "Diffusion of W along grain boundaries of Co (hcp)", "what_changes": "the boundary", "about": "These values are gathered from the members' own records, and the series may have further members that aren't given here. A pair of members is compared in the methods that have both. The methods disagree on it if two put it in opposite orders, each by more than any stated margin, and it's otherwise too close to tell if one is within that margin. Signs are counted likewise. A percentage is null where the mean size is within the margin. Agreement between methods doesn't show that they're right.", "quantities": [{"quantity": "activation energy in the easiest direction, in eV", "methods_and_checks": ["Each activation energy counts from the lowest state in its own cell, so a boundary that binds the mover can have a higher one than the crystal and still carry more. H, B, C, N and O were made to travel only as interstitials. This sort missed its lab check, of activation energies in metals. Differences between guests in one metal were off by 0.41 eV, or 148% of their measured size. Differences between metals' self-diffusion were off by 0.50 eV, or 54% of their measured size. Most guests' measurements are of the triple product, which includes segregation, and were compared with the route's top over the guest in the perfect crystal. The median of three of our higher-energy boundaries stood for a polycrystal. Each was taken in its easiest direction, though a real polycrystal needs the harder ones too."], "members": [{"member": "(10-11)[1-210] symmetric tilt boundary"}, {"member": "(10-13)[1-210] symmetric tilt boundary"}, {"member": "Σ7 (21-30)[0001] symmetric tilt boundary"}]}, {"quantity": "segregation energy of the lowest state, in eV (negative where it's bound)", "methods_and_checks": ["Each activation energy counts from the lowest state in its own cell, so a boundary that binds the mover can have a higher one than the crystal and still carry more. H, B, C, N and O were made to travel only as interstitials. This sort missed its lab check, of activation energies in metals. Differences between guests in one metal were off by 0.41 eV, or 148% of their measured size. Differences between metals' self-diffusion were off by 0.50 eV, or 54% of their measured size. Most guests' measurements are of the triple product, which includes segregation, and were compared with the route's top over the guest in the perfect crystal. The median of three of our higher-energy boundaries stood for a polycrystal. Each was taken in its easiest direction, though a real polycrystal needs the harder ones too."], "members": [{"member": "(10-11)[1-210] symmetric tilt boundary"}, {"member": "(10-13)[1-210] symmetric tilt boundary"}, {"member": "Σ7 (21-30)[0001] symmetric tilt boundary"}]}, {"quantity": "activation energy in the easiest direction less the perfect crystal's, in eV", "methods_and_checks": ["Each activation energy counts from the lowest state in its own cell, so a boundary that binds the mover can have a higher one than the crystal and still carry more. H, B, C, N and O were made to travel only as interstitials. This sort missed its lab check, of activation energies in metals. Differences between guests in one metal were off by 0.41 eV, or 148% of their measured size. Differences between metals' self-diffusion were off by 0.50 eV, or 54% of their measured size. Most guests' measurements are of the triple product, which includes segregation, and were compared with the route's top over the guest in the perfect crystal. The median of three of our higher-energy boundaries stood for a polycrystal. Each was taken in its easiest direction, though a real polycrystal needs the harder ones too."], "members": [{"member": "(10-11)[1-210] symmetric tilt boundary"}, {"member": "(10-13)[1-210] symmetric tilt boundary"}, {"member": "Σ7 (21-30)[0001] symmetric tilt boundary"}]}, {"quantity": "activation energy of that mover's dilute flux in the easiest direction less the perfect crystal's, in eV (with the segregation energy counted)", "methods_and_checks": ["Each activation energy counts from the lowest state in its own cell, so a boundary that binds the mover can have a higher one than the crystal and still carry more. H, B, C, N and O were made to travel only as interstitials. This sort missed its lab check, of activation energies in metals. Differences between guests in one metal were off by 0.41 eV, or 148% of their measured size. Differences between metals' self-diffusion were off by 0.50 eV, or 54% of their measured size. Most guests' measurements are of the triple product, which includes segregation, and were compared with the route's top over the guest in the perfect crystal. The median of three of our higher-energy boundaries stood for a polycrystal. Each was taken in its easiest direction, though a real polycrystal needs the harder ones too."], "members": [{"member": "(10-11)[1-210] symmetric tilt boundary"}, {"member": "(10-13)[1-210] symmetric tilt boundary"}, {"member": "Σ7 (21-30)[0001] symmetric tilt boundary"}]}]}